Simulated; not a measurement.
{"formula": "KCmTe2", "space_group": "R-3m", "property": "altermagnetism and spin splitting", "method": {"name": "r²SCAN+rVV10", "program": "dft", "known_error": "Its classing of a given order agreed with a second analysis for all 137 antiferromagnets in our tests, so it is as sure as the calculated order and structure."}, "notes": ["These values belong to the calculated collinear order, which may well not be the real one, and another order would have others.", "The values leave out spin–orbit coupling.", "The remaining notes are on the crystal's structure and ground state.", "Nearly all the compounds of Cm from which the hull is built are copies of like elements' compounds, so a missing competing phase is likelier than usual.", "The gap in r²SCAN+rVV10 is typically 20 to 30% too narrow, by our tests.", "With spin–orbit coupling a gap in r²SCAN+rVV10 is usually too narrow, so it needn't be nearer the real one than the gap without.", "r²SCAN+rVV10 can choose the wrong magnetic order, or give one to a crystal that really has none."], "structure": {"cell": {"a": 4.539, "c": 24.292}, "sites": [["K", "3a", 0, 0, 0], ["Cm", "3b", 0, 0, 0.5], ["Te", "6c", 0, 0, 0.2384]], "relaxed_in": "r²SCAN+rVV10", "starting_structure": "a guess, made by putting other elements into another crystal's structure, with its cell estimated from like compounds, by learned potentials and a fit to DFT's volumes"}, "values": {"is_altermagnet": false, "largest_spin_moment_within_a_sphere_μB": 6.85}, "ground_state": {"method": "r²SCAN+rVV10", "program": "dft", "energy_above_hull_meV_per_atom": 0, "magnetic_order": "antiferromagnetic"}, "notes_on_the_results": {"notes": ["In the calculated order, spins are opposed in 2/3 of the Cm–Cm pairs at 4.54 Å. The real crystal's pattern can be another.", "It isn't an altermagnet, since a translation takes one spin's atoms to the other's, which makes the two spins' bands the same at every k-point. None of the orders that were searched is one."]}}